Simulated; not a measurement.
{"material": "amorphous Si₅₀Y₄₁Al₉ oxide", "family": "silicate, aluminate and oxynitride glasses", "design": {"Al": 9, "Mg": 0, "Sr": 0, "La": 0, "Y": 41, "Sc": 0, "Ta": 0, "Ti": 0, "nitrogen": 0}, "nominal_atomic_percent": {"Si": 18.18, "Y": 14.91, "Al": 3.27, "O": 63.64}, "method": "One small cell of this glass, which a learned potential quenched from the melt. r²SCAN in the DFT code relaxed the atoms without spin, in a cell whose volume the potential had set, and HSE06 was run on the result. A gap lies between a cell's highest filled and lowest empty levels at Γ, so tail and defect states count. The formation energy is from the elements' crystals and O₂ and N₂ molecules, with no correction. The quench is many orders of magnitude faster than any real melt's, and the glass has no hydrogen or pores, so a deposited film may be denser or lighter. This composition may crystallise or unmix when it is really melted.", "check_against_measurements": "None of these values has been checked against measurements.", "atoms_in_the_cell": {"Al": 2, "O": 49, "Si": 14, "Y": 12}, "shows_crystalline_order": false, "formation_energy_ev_per_atom": -3.332, "r2scan_gap_ev": 4.608, "hse06_gap_ev": 5.666, "relaxation": {"converged": true, "steps": 13, "energy_change_ev": -0.154, "largest_force_left_ev_per_angstrom": 0.028}, "structure_from_the_learned_potential": {"cubic_cell_side_angstrom": 10.157, "positions_angstrom": {"Al": [[3.98, 6.928, 4.685], [0.72, 1.116, 1.28]], "O": [[10.007, 5.361, 5.998], [9.548, 0.315, 4.719], [2.202, 8.763, 9.338], [8.256, 0.506, 8.261], [4.085, 8.84, 1.136], [9.948, 8.64, 8.21], [3.069, 3.889, 9.525], [0.431, 1.403, 7.536], [9.769, 1.588, 10.147], [2.268, 1.613, 0.577], [5.901, 0.477, 5.752], [7.202, 6.806, 4.182], [3.253, 8.348, 3.759], [6.723, 3.424, 0.269], [8.768, 3.145, 8.328], [4.795, 1.966, 9.559], [4.805, 5.94, 3.419], [2.845, 5.831, 5.404], [2.941, 1.527, 8.107], [5.091, 5.132, 7.697], [7.745, 8.516, 6.664], [1.336, 6.542, 8.221], [0.017, 7.939, 3.877], [9.93, 4.911, 0.252], [9.519, 3.07, 4.771], [4.77, 8.927, 8.707], [7.473, 1.542, 3.941], [9.953, 5.001, 2.783], [7.15, 4.54, 3.001], [4.817, 7.798, 5.999], [2.07, 5.679, 1.696], [7.508, 8.245, 9.18], [1.89, 3.486, 6.657], [10.15, 7.293, 1.265], [3.912, 6.697, 9.678], [3.55, 0.634, 2.921], [4.922, 2.414, 4.31], [8.368, 8.974, 2.308], [2.424, 0.96, 5.727], [6.279, 6.588, 1.464], [5.693, 9.112, 3.119], [9.744, 1.904, 2.5], [2.019, 8.671, 6.703], [7.647, 5.494, 7.44], [6.466, 0.868, 1.147], [4.65, 2.863, 1.804], [6.797, 3.082, 5.985], [2.524, 3.101, 3.352], [0.816, 9.704, 2.093]], "Si": [[0.485, 5.752, 1.49], [3.154, 2.272, 9.576], [9.373, 1.666, 8.583], [3.833, 2.245, 3.141], [8.384, 9.042, 8.057], [6.417, 6.012, 2.979], [1.848, 1.9, 6.917], [3.7, 8.292, 9.77], [9.909, 8.462, 2.369], [5.737, 2.196, 0.723], [9.146, 1.704, 4.037], [4.149, 9.287, 2.743], [1.322, 8.159, 8.079], [6.262, 1.888, 5.033]], "Y": [[7.508, 9.054, 4.499], [6.112, 7.102, 7.665], [8.152, 4.867, 5.141], [6.549, 3.648, 8.093], [4.019, 5.22, 1.149], [1.35, 9.433, 4.668], [9.671, 5.231, 8.115], [6.664, 8.849, 0.988], [8.603, 3.613, 1.502], [4.107, 9.803, 6.78], [1.29, 4.511, 4.521], [3.003, 5.227, 7.576]]}}, "structure_relaxed_by_dft": {"cubic_cell_side_angstrom": 10.157, "positions_angstrom": {"Al": [[4.027, 6.97, 4.646], [0.662, 1.047, 1.222]], "O": [[10.07, 5.356, 6.01], [9.612, 0.28, 4.706], [2.177, 8.734, 9.436], [8.283, 0.556, 8.081], [4.133, 8.909, 1.144], [9.982, 8.679, 8.196], [3.028, 3.804, 9.52], [0.467, 1.472, 7.459], [9.737, 1.467, 10.062], [2.213, 1.555, 0.54], [5.947, 0.546, 5.828], [7.161, 6.775, 4.214], [3.255, 8.404, 3.765], [6.667, 3.425, 0.131], [8.805, 3.171, 8.308], [4.755, 1.793, 9.575], [4.772, 6.037, 3.286], [2.885, 5.902, 5.404], [2.946, 1.496, 8.056], [5.099, 5.247, 7.751], [7.831, 8.501, 6.613], [1.351, 6.532, 8.255], [0.027, 7.877, 3.858], [9.848, 4.841, 0.376], [9.618, 3.038, 4.768], [4.69, 8.661, 8.708], [7.54, 1.542, 3.976], [9.643, 5.026, 2.926], [7.013, 4.524, 2.947], [4.916, 7.872, 5.915], [1.787, 5.644, 2.089], [7.518, 8.36, 9.124], [2.009, 3.48, 6.553], [9.991, 7.268, 1.282], [3.71, 6.59, 10.031], [3.551, 0.679, 2.917], [4.988, 2.412, 4.286], [8.374, 9.053, 2.38], [2.448, 0.928, 5.673], [6.535, 6.753, 1.495], [5.701, 9.189, 3.125], [9.758, 1.89, 2.471], [2.084, 8.655, 6.79], [7.698, 5.519, 7.412], [6.63, 0.971, 1.129], [4.694, 2.834, 1.745], [6.83, 3.161, 5.935], [2.7, 3.276, 3.232], [0.803, 9.657, 2.064]], "Si": [[0.235, 5.734, 1.648], [3.139, 2.183, 9.555], [9.396, 1.679, 8.502], [3.911, 2.262, 3.11], [8.424, 9.091, 7.996], [6.41, 6.054, 2.931], [1.896, 1.902, 6.839], [3.647, 8.184, 9.889], [9.884, 8.462, 2.383], [5.754, 2.178, 0.648], [9.216, 1.682, 4.031], [4.153, 9.333, 2.749], [1.349, 8.148, 8.15], [6.321, 1.917, 5.041]], "Y": [[7.473, 9.054, 4.498], [6.187, 7.148, 7.601], [8.24, 4.886, 5.031], [6.591, 3.736, 8.026], [3.634, 5.001, 1.359], [1.333, 9.307, 4.751], [9.694, 5.228, 8.115], [6.728, 8.891, 0.994], [8.447, 3.539, 1.537], [4.122, 9.792, 6.805], [1.323, 4.584, 4.479], [3.017, 5.212, 7.565]]}}, "run_times": ["a learned potential's quench at 7 K/ps in LAMMPS, 4 melts to a run, 4 runs (396 to 399 atoms): 3,747 to 5,920 s each on 4 vCPUs (AMD EPYC).", "a learned potential's quench of 6 small cells in LAMMPS (80 atoms): 313 s on 4 vCPUs (AMD EPYC).", "r²SCAN relaxation, 6 runs (77 to 80 atoms): 24 to 135 s each on 16 vCPUs (Intel Xeon).", "r²SCAN single point, 6 runs (77 to 80 atoms): 5 to 13 s each on 16 vCPUs (Intel Xeon).", "HSE06 single point, 6 runs (77 to 80 atoms): 16 to 34 s each on 16 vCPUs (Intel Xeon)."]}